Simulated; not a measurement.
{"series": "Adsorption of fluorinating gases on Si₀.₅Ge₀.₅(100), with OH on each dimer's Si and H on its Ge, on alternate sides of the row", "what_changes": "the gas", "about": "These values are gathered from the members' own records, and the series may have further members that aren't given here. A pair of members is compared in the methods that have both. The methods disagree on it if two put it in opposite orders, each by more than any stated margin, and it's otherwise too close to tell if one is within that margin. Signs are counted likewise. A percentage is null where the mean size is within the margin. Agreement between methods doesn't show that they're right.", "quantities": [{"quantity": "adsorption energy, in eV", "methods_and_checks": ["Plane-wave PAW DFT, with one adsorbate in a periodic slab's cell. A learned potential proposed the poses, r²SCAN+rVV10 relaxed the best, and the other functionals took its lowest structure, which they relaxed again on metals and left as it was elsewhere, so another form may be lower in them. Each value is for the lowest structure found in which the adsorbate stays whole, counted from the clean slab and the free adsorbate, and is negative for binding. A member that reacted in every start, or in effect in its lowest structure, is missing. Reactions weren't searched for and no barrier was calculated, so a member with no remark on a lower product may be only metastable too. Members can also differ in their cell, as each one's coverage shows, and unlike surfaces in their slab's thickness and in how fully they're ended."], "members": [{"member": "HF", "note": "0.8 per nm²; hydrogen-bonded; its class is unchecked against measurements", "r²SCAN+rVV10": -0.72, "rev-vdW-DF2": -0.67, "RPBE-D3": -0.56, "HSE06-D3": -0.66, "ωB97M-V": -0.67}, {"member": "NF3", "note": "0.8 per nm²; hydrogen-bonded; the search also met a lower product of a reaction, at -3.52 eV in r²SCAN+rVV10; its class is unchecked against measurements", "r²SCAN+rVV10": -0.25, "rev-vdW-DF2": -0.17, "RPBE-D3": -0.1, "HSE06-D3": -0.13, "ωB97M-V": -0.22}, {"member": "SF6", "note": "0.8 per nm²; hydrogen-bonded; the search also met a lower product of a reaction, at -3.32 eV in r²SCAN+rVV10; its class is unchecked against measurements", "r²SCAN+rVV10": -0.27, "rev-vdW-DF2": -0.2, "RPBE-D3": -0.18, "HSE06-D3": -0.24, "ωB97M-V": -0.26}, {"member": "ClF3", "note": "0.8 per nm²; Cl bonded to the surface's H at 1.61 Å, hydrogen-bonded; the search also met a lower product of a reaction, at -11.49 eV in r²SCAN+rVV10; its class is unchecked against measurements", "r²SCAN+rVV10": -0.85, "rev-vdW-DF2": -0.97, "RPBE-D3": -0.85, "HSE06-D3": -0.49, "ωB97M-V": -0.02}, {"member": "XeF2", "note": "0.8 per nm²; hydrogen-bonded; the search also met a lower product of a reaction, at -6.48 eV in r²SCAN+rVV10; its class is unchecked against measurements", "r²SCAN+rVV10": -0.44, "rev-vdW-DF2": -0.37, "RPBE-D3": -0.3, "HSE06-D3": -0.43, "ωB97M-V": -0.45}], "agreement": {"margin": 0.05, "all methods": {"on_each_member's_sign": {"agree": 4, "disagree": 0, "too_close_to_tell": 1}, "on_each_pair's_order": {"agree": 5, "disagree": 4, "too_close_to_tell": 1}}, "rev-vdW-DF2 against r²SCAN+rVV10": {"on_each_member's_sign": {"agree": 5, "disagree": 0}, "on_each_pair's_order": {"agree": 9, "disagree": 0, "too_close_to_tell": 1}, "mean_difference": 0.03, "mean_absolute_difference_as_percent_of_the_mean_size": 15.4, "mean_absolute_difference_in_changes_between_members_as_percent_of_their_mean_size": 25.5}, "RPBE-D3 against r²SCAN+rVV10": {"on_each_member's_sign": {"agree": 5, "disagree": 0}, "on_each_pair's_order": {"agree": 9, "disagree": 0, "too_close_to_tell": 1}, "mean_difference": 0.108, "mean_absolute_difference_as_percent_of_the_mean_size": 21.3, "mean_absolute_difference_in_changes_between_members_as_percent_of_their_mean_size": 23.0}, "HSE06-D3 against r²SCAN+rVV10": {"on_each_member's_sign": {"agree": 5, "disagree": 0}, "on_each_pair's_order": {"agree": 8, "disagree": 1, "too_close_to_tell": 1}, "mean_difference": 0.116, "mean_absolute_difference_as_percent_of_the_mean_size": 22.9, "mean_absolute_difference_in_changes_between_members_as_percent_of_their_mean_size": 47.9}, "ωB97M-V against r²SCAN+rVV10": {"on_each_member's_sign": {"agree": 4, "disagree": 0, "too_close_to_tell": 1}, "on_each_pair's_order": {"agree": 5, "disagree": 4, "too_close_to_tell": 1}, "mean_difference": 0.182, "mean_absolute_difference_as_percent_of_the_mean_size": 36.8, "mean_absolute_difference_in_changes_between_members_as_percent_of_their_mean_size": 104.2}}}]}